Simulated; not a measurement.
{"formula": "AuCm3O6", "space_group": "P-1", "property": "altermagnetism and spin splitting", "method": {"name": "r²SCAN", "program": "dft", "known_error": "Its classing of a given order agreed with a second analysis for all 137 antiferromagnets in our tests, so it is as sure as the calculated order and structure."}, "notes": ["These values belong to the calculated collinear order, which may well not be the real one, and another order would have others.", "The values leave out spin–orbit coupling.", "The remaining notes are on the crystal's structure and ground state.", "Nearly all the compounds of Cm from which the hull is built are copies of like elements' compounds, so a missing competing phase is likelier than usual.", "The gap in r²SCAN is typically 20 to 30% too narrow, by our tests.", "With spin–orbit coupling a gap in r²SCAN is usually too narrow, so it needn't be nearer the real one than the gap without.", "r²SCAN can choose the wrong magnetic order, or give one to a crystal that really has none."], "values": {"is_altermagnet": false, "largest_spin_moment_within_a_sphere_μB": 6.42}, "structure": {"cell": {"a": 3.771, "b": 5.657, "c": 7.106, "alpha": 90.96, "beta": 102.9, "gamma": 90.96}, "sites": [["Au", "1a", 0, 0, 0], ["Cm", "1b", 0, 0, 0.5], ["Cm", "2i", 0.3918, 0.4733, 0.233], ["O", "2i", 0.1263, 0.7894, 0.7962], ["O", "2i", 0.1491, 0.2954, 0.8774], ["O", "2i", 0.4854, 0.7435, 0.4814]], "relaxed_in": "r²SCAN", "starting_structure": "a guess, made by putting other elements into another crystal's structure, with its cell estimated from like compounds, by learned potentials and a fit to DFT's volumes"}, "ground_state": {"method": "r²SCAN", "program": "dft", "energy_above_hull_meV_per_atom": 0, "magnetic_order": "antiferromagnetic"}, "notes_on_the_results": {"notes": ["In the calculated order, spins are parallel out to 3.60 Å, and opposed in all of the Cm2–Cm2 pairs at 3.71 Å and in all of the Cm1–Cm1 pairs at 3.77 Å. An element's sites are numbered as they come in the structure. The real crystal's pattern can be another.", "It isn't an altermagnet, since a translation takes one spin's atoms to the other's, which makes the two spins' bands the same at every k-point. None of the orders that were searched is one."]}}